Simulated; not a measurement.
{"material": "R-3m Bi₂GeTe₄(0001) on P-4m2 Ga₂AsP(100) [zincblende (110)]", "family": "junctions of semiconductors and insulators", "design": {"substrate": "Ga2AsP", "film": "Bi2GeTe4", "fit": 1}, "method": "One abrupt interface between two stoichiometric slabs in vacuum, at 0 K, with the film strained to the substrate. Indices are on the axes of each space group's standard setting. Each crystal was relaxed beforehand in r²SCAN+rVV10 in VASP. The learned potential PET-MAD ranked its faces and endings, and with D3 chose the arrangement, and but for magnetic metals and some other magnets set the film's thinning and inner displacements and each slab's far face, which DFT holds as they are. r²SCAN+rVV10 in our DFT code (PAW, 480 eV, dipole correction) relaxed up to 6 Å on each side of the interface, and the same atoms of each slab alone, for up to three pairs of endings. The values are those of the pair with the highest work of separation less the cost of its two cuts, which is the potential's less what the bare slabs gain in DFT. Band edges are those of the unstrained bulk crystals in HSE06, plus any spin–orbit shift, lined up by the atoms' potentials in each slab's middle, and followed to the interface along any field there. The spin–orbit shifts of Bi₂GeTe₄ are HSE06's own, on that build. They're how far the whole zone's edges move, against the mean potential, when the coupling is turned on. The spin–orbit shifts of Ga₂AsP are from r²SCAN in VASP.", "check_against_measurements": {"summary": "The valence offsets were compared with published measurements on 103 pairs, whatever face was measured, and the conduction offsets on 40, many of them derived from measured gaps. They were 0.91 and 0.93 eV off (root mean square). Half of the valence offsets were within 0.38 eV, but 19 missed by over 1 eV, and the worst by 3.9 eV. Sorted afterwards, those with a face that is said to be made neutral by a partly filled plane, or with a warning of a field, did no better than predicting no change, and those with a gap of over 6 eV were about 1.2 eV off. The work and the dipole are unchecked. About a fifth of the library was added after this comparison: most of its magnets, ordered alloys and semimetals, every crystal of over 24 atoms, and those with Pr, Nd or a noble gas.", "properties": {"valence offset": {"bar": "missed, with a mean error in a change of 0.92 eV, against a bar of 0.35 and 1.76 for predicting no change", "least_change_taken_as_resolved": "0.95 eV"}, "conduction offset": {"bar": "missed, with a mean error in a change of 0.70 eV, against a bar of 0.35 and 1.42 for predicting no change", "least_change_taken_as_resolved": "0.95 eV"}}}, "known_limit": "Our DFT code often warns that a k-mesh, which is shifted off Γ, lacks the crystal's symmetry. For 107 bulk crystals with that warning, the HSE06 gaps were within 0.1 eV of VASP's. Its effect on the slabs is untested.", "warnings": ["Under this face, Ga₂AsP's ordered cell has planes with unlike shares of As and P, where a random alloy's are alike. So its bare levels and the values belong to this ordering and ending, and needn't be the alloy's.", "Ga₂AsP is a small ordered cell, which stands for a crystal whose mixed atoms are usually disordered. Its gap and band edges may differ from a random one's by a few tenths of an eV.", "Nothing tests how far the two crystals would react in time, or whether this interface could be grown. Other faces, endings or oxygen contents can give very different values."], "caution": "Some of these results are doubtful; see the notes after them.", "substrate": {"formula": "Ga2AsP", "space_group": "P-4m2", "lattice_lengths_A": [3.912, 3.912, 5.561], "face": "(100)", "cells_in_the_ending": 1, "outer_planes_before_relaxing": "GaP, GaAs at 2.0 Å", "on_the_relaxed_bare_face": "each element's outermost atom lies at a depth of 0.0 Å for P, 0.5 Å for Ga and 2.1 Å for As", "hse06_gap_eV": 1.76, "r2scan_rvv10_gap_without_spin_orbit_coupling_eV": 1.45, "spin_orbit_coupling_included": true, "bare_ionisation_energy_eV": 5.4, "bare_electron_affinity_eV": 3.64}, "film": {"formula": "Bi2GeTe4", "space_group": "R-3m", "lattice_lengths_A": [4.333, 4.333, 42.277], "face": "(0001)", "cells_in_the_ending": 1, "outer_planes_before_relaxing": "Te, Bi at 1.7 Å", "on_the_relaxed_bare_face": "each element's outermost atom lies at a depth of 0.0 Å for Te, 1.7 Å for Bi and 5.3 Å for Ge", "note": "The lattice lengths are the unstrained crystal's, and the bare levels the strained film's.", "hse06_gap_eV": 0.11, "r2scan_rvv10_gap_without_spin_orbit_coupling_eV": 0.88, "spin_orbit_coupling_included": true, "bare_ionisation_energy_eV": 5.25, "bare_electron_affinity_eV": 5.14}, "fit": "5 cells of Bi₂GeTe₄(0001) on 4 of Ga₂AsP(100), with [10-10] along [010], in 87.0 Å² and 166 atoms; the film is strained by +4.3% and +2.7% in the plane and −3.6% along its normal", "values": {"valence_offset_eV": null, "conduction_offset_eV": null, "work_of_separation_J_per_m2": 0.31, "shortest_distance_across_A": 2.99, "interface_dipole_eV": null, "alignment": null}, "standard_errors": {}, "definitions": {"valence_offset_eV": "The film's valence edge less the substrate's.", "conduction_offset_eV": "The film's conduction edge less the substrate's.", "work_of_separation_J_per_m2": "The energy to part the interface into two relaxed slabs, with the film still strained.", "shortest_distance_across_A": "The shortest distance between an atom of the substrate and one of the film.", "interface_dipole_eV": "How far joining raises the film's levels against the substrate's, from where a common vacuum level puts them."}, "search": ["the learned potential PET-MAD, with D3's dispersion, relaxed 32 placings of 2 pairs of endings, and has a work of separation of 0.32 J/m² for this one", "Ga₂AsP ends, before relaxing and in one cell of its face, in GaP, GaAs at 2.0 Å", "Bi₂GeTe₄ ends, before relaxing and in one cell of its face, in Te, Bi at 1.7 Å", "Ga₂AsP's indices are on its ordered cell's axes, and its (100) is the (110) face of its parent zincblende"], "other_endings": null, "bonding": "shortest distance across 2.99 Å (Te–Ga, the film's atom first); contacts within 1.17 times their covalent radii and 0.7 Å of both atoms' shortest: Te–Ga 1.1 per nm² at 2.99 Å", "structure": {"cell_A": [[-7.824, 0.0, 0.0], [-3.912, -11.122, 0.0], [0.0, 0.0, 64.0]], "symbols": "Ga As Ga P Ga As Ga P Ga As Ga P Ga As Ga P Ga As Ga P Ga As Ga P Ga As Ga P Ga As Ga P Ga As Ga P Ga As Ga P Ga As Ga P Ga As Ga P Ga As Ga P Ga As Ga P Ga As Ga P Ga As Ga P Ga As Ga P Ga As Ga P Ga As Ga P Ga As Ga P Ga As Ga P Ga As Ga P Ga As Ga P Ga As Ga P Te Bi Te Ge Te Bi Te Te Bi Te Ge Te Bi Te Te Bi Te Ge Te Bi Te Te Bi Te Ge Te Bi Te Te Bi Te Ge Te Bi Te Te Bi Te Ge Te Bi Te Te Bi Te Ge Te Bi Te Te Bi Te Ge Te Bi Te Te Bi Te Ge Te Bi Te Te Bi Te Ge Te Bi Te", "substrate_atoms": 96, "positions_from_the_learned_potential_A": [[-5.87, -1.01, 8.38], [-7.82, -5.39, 7.65], [-7.82, -4.13, 9.77], [-5.86, -2.78, 9.92], [-5.86, -1.41, 11.87], [-7.82, -5.52, 11.81], [-7.82, -4.12, 13.79], [-5.87, -2.78, 13.79], [-5.87, -1.44, 15.75], [-7.82, -5.56, 15.75], [-7.82, -4.12, 17.71], [-5.87, -2.78, 17.71], [-5.87, -1.44, 19.66], [-7.82, -5.56, 19.66], [-7.82, -4.12, 21.62], [-5.87, -2.78, 21.62], [-5.87, -1.44, 23.57], [-7.82, -5.56, 23.57], [-7.83, -4.14, 25.56], [-5.88, -2.77, 25.52], [-5.87, -1.44, 27.51], [-7.83, -5.6, 27.52], [-7.84, -3.92, 29.27], [-5.87, -2.66, 29.53], [-1.96, -1.01, 8.38], [-3.91, -5.39, 7.65], [-3.91, -4.13, 9.77], [-1.95, -2.78, 9.92], [-1.95, -1.41, 11.87], [-3.91, -5.52, 11.81], [-3.91, -4.12, 13.79], [-1.96, -2.78, 13.79], [-1.96, -1.44, 15.75], [-3.91, -5.56, 15.75], [-3.91, -4.12, 17.71], [-1.96, -2.78, 17.71], [-1.96, -1.44, 19.66], [-3.91, -5.56, 19.66], [-3.91, -4.12, 21.62], [-1.96, -2.78, 21.62], [-1.96, -1.44, 23.57], [-3.91, -5.56, 23.57], [-3.92, -4.11, 25.51], [-1.96, -2.77, 25.52], [-1.97, -1.44, 27.5], [-3.92, -5.59, 27.43], [-3.93, -3.82, 29.03], [-1.98, -2.66, 29.51], [-5.87, -6.57, 8.38], [-7.82, -10.95, 7.65], [-7.82, -9.69, 9.77], [-5.86, -8.34, 9.92], [-5.86, -6.97, 11.87], [-7.82, -11.08, 11.81], [-7.82, -9.68, 13.79], [-5.87, -8.34, 13.79], [-5.87, -7.0, 15.75], [-3.91, 0.0, 15.75], [-7.82, -9.68, 17.71], [-5.87, -8.34, 17.71], [-5.87, -7.0, 19.66], [-3.91, 0.0, 19.66], [-7.82, -9.68, 21.62], [-5.87, -8.34, 21.62], [-5.87, -7.0, 23.57], [-3.91, 0.0, 23.57], [-7.83, -9.71, 25.56], [-5.88, -8.35, 25.51], [-5.87, -7.03, 27.48], [-7.83, -11.12, 27.55], [-7.83, -9.34, 29.23], [-5.85, -8.16, 29.52], [-9.78, -6.57, 8.38], [-3.91, -10.95, 7.65], [-3.91, -9.69, 9.77], [-9.78, -8.34, 9.92], [-9.78, -6.97, 11.87], [-3.91, -11.08, 11.81], [-3.91, -9.68, 13.79], [-9.78, -8.34, 13.79], [-9.78, -7.0, 15.75], [0.0, 0.0, 15.75], [-3.91, -9.68, 17.71], [-9.78, -8.34, 17.71], [-9.78, -7.0, 19.66], [0.0, 0.0, 19.66], [-3.91, -9.68, 21.62], [-9.78, -8.34, 21.62], [-9.78, -7.0, 23.57], [0.0, 0.0, 23.57], [-3.92, -9.7, 25.55], [-9.78, -8.35, 25.51], [-9.8, -7.03, 27.49], [-0.01, -0.02, 27.52], [-3.92, -9.49, 29.29], [-9.83, -8.17, 29.53], [-9.18, -6.73, 56.35], [-3.96, -2.28, 54.69], [-2.63, -4.51, 52.65], [-9.16, -6.73, 51.02], [-3.92, -2.29, 49.39], [-2.62, -4.51, 47.37], [-9.13, -6.74, 45.71], [-3.94, -6.74, 42.73], [-2.64, -4.51, 41.06], [-9.14, -6.74, 39.05], [-7.85, -4.51, 37.43], [-2.53, -4.48, 35.7], [-9.2, -6.77, 33.75], [-7.79, -4.6, 32.09], [-5.27, -8.96, 56.35], [-7.88, -4.51, 54.69], [-6.54, -6.73, 52.65], [-5.25, -8.96, 51.02], [-7.83, -4.51, 49.39], [-6.54, -6.74, 47.37], [-5.21, -8.96, 45.71], [-7.86, -8.96, 42.73], [-6.55, -6.74, 41.06], [-5.23, -8.96, 39.05], [-3.94, -6.73, 37.43], [-6.5, -6.75, 35.78], [-5.14, -8.96, 33.73], [-3.87, -6.61, 32.06], [-1.36, -2.28, 56.35], [-7.88, -8.96, 54.69], [-2.63, -0.06, 52.65], [-1.33, -2.28, 51.02], [-7.83, -8.96, 49.39], [-2.62, -0.06, 47.37], [-1.3, -2.29, 45.71], [-3.94, -2.29, 42.73], [-2.64, -0.06, 41.06], [-1.32, -2.29, 39.05], [-0.03, -0.06, 37.43], [-2.56, -0.06, 35.73], [-1.32, -2.26, 33.75], [-11.68, -11.09, 31.94], [-5.27, -0.06, 56.35], [-3.96, -6.73, 54.69], [-10.46, -8.96, 52.65], [-5.25, -0.06, 51.02], [-3.92, -6.74, 49.39], [-10.45, -8.96, 47.37], [-5.21, -0.06, 45.71], [-0.03, -0.06, 42.73], [-10.46, -8.96, 41.06], [-5.23, -0.06, 39.05], [-7.85, -8.96, 37.43], [-10.43, -8.91, 35.82], [-5.28, -0.11, 33.84], [-7.78, -9.14, 32.22], [-5.27, -4.51, 56.35], [-0.05, -0.06, 54.69], [-6.54, -2.28, 52.65], [-5.25, -4.51, 51.02], [-7.83, -0.06, 49.39], [-6.54, -2.29, 47.37], [-5.21, -4.51, 45.71], [-7.86, -4.51, 42.73], [-6.55, -2.29, 41.06], [-5.23, -4.51, 39.05], [-3.94, -2.28, 37.43], [-6.53, -2.31, 35.88], [-5.2, -4.52, 33.8], [-3.88, -2.22, 32.21]], "relaxed_positions_A": [[-5.87, -1.01, 8.38], [-7.82, -5.39, 7.65], [-7.82, -4.13, 9.77], [-5.86, -2.78, 9.92], [-5.86, -1.41, 11.87], [-7.82, -5.52, 11.81], [-7.82, -4.12, 13.79], [-5.87, -2.78, 13.79], [-5.87, -1.44, 15.75], [-7.82, -5.56, 15.75], [-7.82, -4.12, 17.71], [-5.87, -2.78, 17.71], [-5.87, -1.44, 19.66], [-7.82, -5.56, 19.66], [-7.82, -4.12, 21.62], [-5.87, -2.78, 21.62], [-5.87, -1.44, 23.57], [-7.82, -5.56, 23.57], [-7.83, -4.13, 25.55], [-5.87, -2.77, 25.53], [-5.87, -1.45, 27.51], [-7.82, -5.59, 27.52], [-7.82, -3.87, 29.23], [-5.87, -2.63, 29.55], [-1.96, -1.01, 8.38], [-3.91, -5.39, 7.65], [-3.91, -4.13, 9.77], [-1.95, -2.78, 9.92], [-1.95, -1.41, 11.87], [-3.91, -5.52, 11.81], [-3.91, -4.12, 13.79], [-1.96, -2.78, 13.79], [-1.96, -1.44, 15.75], [-3.91, -5.56, 15.75], [-3.91, -4.12, 17.71], [-1.96, -2.78, 17.71], [-1.96, -1.44, 19.66], [-3.91, -5.56, 19.66], [-3.91, -4.12, 21.62], [-1.96, -2.78, 21.62], [-1.96, -1.44, 23.57], [-3.91, -5.56, 23.57], [-3.91, -4.11, 25.52], [-1.95, -2.78, 25.52], [-1.96, -1.46, 27.5], [-3.91, -5.58, 27.47], [-3.91, -3.78, 29.05], [-1.95, -2.63, 29.53], [-5.87, -6.57, 8.38], [-7.82, -10.95, 7.65], [-7.82, -9.69, 9.77], [-5.86, -8.34, 9.92], [-5.86, -6.97, 11.87], [-7.82, -11.08, 11.81], [-7.82, -9.68, 13.79], [-5.87, -8.34, 13.79], [-5.87, -7.0, 15.75], [-3.91, 0.0, 15.75], [-7.82, -9.68, 17.71], [-5.87, -8.34, 17.71], [-5.87, -7.0, 19.66], [-3.91, 0.0, 19.66], [-7.82, -9.68, 21.62], [-5.87, -8.34, 21.62], [-5.87, -7.0, 23.57], [-3.91, 0.0, 23.57], [-7.83, -9.69, 25.54], [-5.87, -8.34, 25.52], [-5.86, -7.02, 27.49], [-7.82, -11.13, 27.52], [-7.82, -9.34, 29.14], [-5.85, -8.17, 29.54], [-9.78, -6.57, 8.38], [-3.91, -10.95, 7.65], [-3.91, -9.69, 9.77], [-9.78, -8.34, 9.92], [-9.78, -6.97, 11.87], [-3.91, -11.08, 11.81], [-3.91, -9.68, 13.79], [-9.78, -8.34, 13.79], [-9.78, -7.0, 15.75], [0.0, 0.0, 15.75], [-3.91, -9.68, 17.71], [-9.78, -8.34, 17.71], [-9.78, -7.0, 19.66], [0.0, 0.0, 19.66], [-3.91, -9.68, 21.62], [-9.78, -8.34, 21.62], [-9.78, -7.0, 23.57], [0.0, 0.0, 23.57], [-3.91, -9.68, 25.53], [-9.78, -8.34, 25.52], [-9.79, -7.02, 27.5], [-0.0, -0.02, 27.5], [-3.92, -9.42, 29.19], [-9.8, -8.18, 29.55], [-9.16, -6.73, 56.4], [-3.94, -2.28, 54.74], [-2.61, -4.51, 52.69], [-9.14, -6.73, 51.06], [-3.9, -2.28, 49.43], [-2.6, -4.51, 47.42], [-9.1, -6.74, 45.76], [-3.92, -6.73, 42.77], [-2.62, -4.51, 41.11], [-9.12, -6.73, 39.1], [-7.83, -4.51, 37.48], [-2.56, -4.48, 35.81], [-9.19, -6.75, 33.83], [-7.79, -4.59, 32.13], [-5.25, -8.96, 56.4], [-7.85, -4.51, 54.74], [-6.52, -6.73, 52.69], [-5.22, -8.96, 51.06], [-7.81, -4.51, 49.43], [-6.51, -6.73, 47.42], [-5.19, -8.96, 45.76], [-7.83, -8.96, 42.77], [-6.53, -6.73, 41.11], [-5.21, -8.96, 39.1], [-3.92, -6.73, 37.48], [-6.49, -6.75, 35.88], [-5.16, -8.96, 33.81], [-3.88, -6.65, 32.13], [-1.34, -2.28, 56.4], [-7.85, -8.96, 54.74], [-2.61, -0.06, 52.69], [-1.31, -2.28, 51.06], [-7.81, -8.96, 49.43], [-2.6, -0.06, 47.42], [-1.28, -2.29, 45.76], [-3.92, -2.28, 42.77], [-2.62, -0.06, 41.11], [-1.3, -2.29, 39.1], [-0.01, -0.06, 37.48], [-2.56, -0.07, 35.83], [-1.32, -2.26, 33.8], [-11.69, -11.12, 32.05], [-5.25, -0.06, 56.4], [-3.94, -6.73, 54.74], [-10.43, -8.96, 52.69], [-5.22, -0.06, 51.06], [-3.9, -6.73, 49.43], [-10.42, -8.96, 47.42], [-5.19, -0.06, 45.76], [-0.01, -0.06, 42.77], [-10.44, -8.96, 41.11], [-5.21, -0.06, 39.1], [-7.83, -8.96, 37.48], [-10.42, -8.91, 35.9], [-5.28, -0.09, 33.92], [-7.79, -9.09, 32.29], [-5.25, -4.51, 56.4], [-0.03, -0.06, 54.74], [-6.52, -2.28, 52.69], [-5.22, -4.51, 51.06], [-7.81, -0.06, 49.43], [-6.51, -2.28, 47.42], [-5.19, -4.51, 45.76], [-7.83, -4.51, 42.77], [-6.53, -2.28, 41.11], [-5.21, -4.51, 39.1], [-3.92, -2.28, 37.48], [-6.52, -2.3, 35.93], [-5.21, -4.53, 33.86], [-3.91, -2.23, 32.27]], "largest_force_eV_per_A": 0.04}, "notes_on_the_results": {"warnings": ["Spin–orbit coupling may close or invert Bi₂GeTe₄'s gap, so its edges may be out by a few tenths of an eV.", "The comparison with measurements had no search of the whole zone, and took every spin–orbit shift from r²SCAN, so it doesn't test how the edges of Bi₂GeTe₄ are found here."], "why_null": "Values of valence_offset_eV, conduction_offset_eV, interface_dipole_eV, alignment and other_endings that aren't known to be sound are left out."}, "run_times": ["structure search with the learned potential PET-MAD and D3 (166 atoms): 195 s on 16 vCPUs (Intel Xeon).", "r²SCAN+rVV10 potentials and edges of a bulk crystal in our DFT code, 2 runs (4 to 7 atoms): 7 s each on 16 vCPUs (AMD EPYC, Intel Xeon).", "HSE06 band edges of a bulk crystal in our DFT code, 2 runs (4 to 7 atoms): 6 to 14 s each on 16 vCPUs (AMD EPYC).", "r²SCAN+rVV10 relaxation of a slab in our DFT code, 5 runs (70 to 166 atoms): 28 to 489 s each on 16 vCPUs (AMD EPYC).", "r²SCAN+rVV10 single point of a slab in our DFT code, 5 runs (70 to 166 atoms): 46 to 326 s each on 16 vCPUs (AMD EPYC).", "HSE06 band edges of Ga₂AsP, at listed points and over the zone, in our DFT code (4 atoms): 11 s on 16 vCPUs (Intel Xeon).", "HSE06 band edges of Bi₂GeTe₄, at listed points and over the zone, in our DFT code (7 atoms): 21 s on 16 vCPUs (Intel Xeon).", "HSE06 band edges of Bi₂GeTe₄ over the zone, without and with spin–orbit coupling, each started from r²SCAN, in our DFT code (7 atoms): 93 s on 16 vCPUs (Intel Xeon)."]}